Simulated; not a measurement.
{"series": "Diffusion of Cr in place of Al, with one Al vacancy, along grain boundaries of RhAl (CsCl type)", "what_changes": "the boundary", "about": "These values are gathered from the members' own records, and the series may have further members that aren't given here. A pair of members is compared in the methods that have both. The methods disagree on it if two put it in opposite orders, each by more than any stated margin, and it's otherwise too close to tell if one is within that margin. Signs are counted likewise. A percentage is null where the mean size is within the margin. Agreement between methods doesn't show that they're right.", "quantities": [{"quantity": "migration barrier in the easiest direction, in eV", "methods_and_checks": ["r²SCAN forms and saddles in the DFT code, from a learned potential's search, with the other methods as single points on those structures, scaled to their own lattices. They're at 0 K, with one defect in a small periodic cell. Each migration barrier counts from the lowest state in its own cell, so a boundary that binds the mover can have a higher one than the crystal and still carry more. A migration barrier leaves out the cost of forming the defect. Antisites weren't sought beside a guest, while one of the host's own defects stands for any small group that was found with that atom less or more. Too few measurements could be compared to pass or fail our migration barriers in conducting compounds. The mean error of r²SCAN was 1.56 eV for 3 loosely measured activation energies of guests in films of TiN (205% of their size, with all of ours too high). Such measurements disagree widely, and a film may have open gaps between its grains."], "members": [{"member": "Σ3 (112)[1-10] symmetric tilt boundary", "r²SCAN": 2.34, "PBEsol": 2.4, "RPBE": 2.13}, {"member": "Σ5 (310)[001] symmetric tilt boundary", "r²SCAN": 1.36, "PBEsol": 1.22, "RPBE": 1.2}, {"member": "Σ3 (111)[1-10] symmetric tilt boundary", "r²SCAN": 2.53, "PBEsol": 2.46, "RPBE": 2.24}], "agreement": {"margin": 0.05, "PBEsol against r²SCAN": {"on_each_member's_sign": {"agree": 3, "disagree": 0}, "on_each_pair's_order": {"agree": 3, "disagree": 0}, "mean_difference": -0.05, "mean_absolute_difference_as_percent_of_the_mean_size": 4.3, "mean_absolute_difference_in_changes_between_members_as_percent_of_their_mean_size": 17.1}, "RPBE against r²SCAN": {"on_each_member's_sign": {"agree": 3, "disagree": 0}, "on_each_pair's_order": {"agree": 3, "disagree": 0}, "mean_difference": -0.22, "mean_absolute_difference_as_percent_of_the_mean_size": 10.6, "mean_absolute_difference_in_changes_between_members_as_percent_of_their_mean_size": 11.1}}}, {"quantity": "segregation energy of the lowest state, in eV (negative where it's bound)", "methods_and_checks": ["r²SCAN forms and saddles in the DFT code, from a learned potential's search, with the other methods as single points on those structures, scaled to their own lattices. They're at 0 K, with one defect in a small periodic cell. Each migration barrier counts from the lowest state in its own cell, so a boundary that binds the mover can have a higher one than the crystal and still carry more. A migration barrier leaves out the cost of forming the defect. Antisites weren't sought beside a guest, while one of the host's own defects stands for any small group that was found with that atom less or more. Too few measurements could be compared to pass or fail our migration barriers in conducting compounds. The mean error of r²SCAN was 1.56 eV for 3 loosely measured activation energies of guests in films of TiN (205% of their size, with all of ours too high). Such measurements disagree widely, and a film may have open gaps between its grains. "], "members": [{"member": "Σ3 (112)[1-10] symmetric tilt boundary", "r²SCAN": 0.01, "PBEsol": 0.04, "RPBE": 0.06}, {"member": "Σ5 (310)[001] symmetric tilt boundary", "r²SCAN": -0.72, "PBEsol": -0.55, "RPBE": -0.56}, {"member": "Σ3 (111)[1-10] symmetric tilt boundary", "r²SCAN": -0.82, "PBEsol": -1.07, "RPBE": -0.81}], "agreement": {"margin": 0.05, "PBEsol against r²SCAN": {"on_each_member's_sign": {"agree": 2, "disagree": 0, "too_close_to_tell": 1}, "on_each_pair's_order": {"agree": 3, "disagree": 0}, "mean_difference": -0.0167, "mean_absolute_difference_as_percent_of_the_mean_size": 29.0, "mean_absolute_difference_in_changes_between_members_as_percent_of_their_mean_size": 50.6}, "RPBE against r²SCAN": {"on_each_member's_sign": {"agree": 2, "disagree": 0, "too_close_to_tell": 1}, "on_each_pair's_order": {"agree": 3, "disagree": 0}, "mean_difference": 0.0733, "mean_absolute_difference_as_percent_of_the_mean_size": 14.2, "mean_absolute_difference_in_changes_between_members_as_percent_of_their_mean_size": 18.1}}}, {"quantity": "migration barrier in the easiest direction less the perfect crystal's, in eV", "methods_and_checks": ["r²SCAN forms and saddles in the DFT code, from a learned potential's search, with the other methods as single points on those structures, scaled to their own lattices. They're at 0 K, with one defect in a small periodic cell. Each migration barrier counts from the lowest state in its own cell, so a boundary that binds the mover can have a higher one than the crystal and still carry more. A migration barrier leaves out the cost of forming the defect. Antisites weren't sought beside a guest, while one of the host's own defects stands for any small group that was found with that atom less or more. Too few measurements could be compared to pass or fail our migration barriers in conducting compounds. The mean error of r²SCAN was 1.56 eV for 3 loosely measured activation energies of guests in films of TiN (205% of their size, with all of ours too high). Such measurements disagree widely, and a film may have open gaps between its grains."], "members": [{"member": "Σ3 (112)[1-10] symmetric tilt boundary", "r²SCAN": -0.66, "PBEsol": -0.66, "RPBE": -0.62}, {"member": "Σ5 (310)[001] symmetric tilt boundary", "r²SCAN": -1.64, "PBEsol": -1.84, "RPBE": -1.55}, {"member": "Σ3 (111)[1-10] symmetric tilt boundary", "r²SCAN": -0.47, "PBEsol": -0.61, "RPBE": -0.51}], "agreement": {"margin": 0.05, "PBEsol against r²SCAN": {"on_each_member's_sign": {"agree": 3, "disagree": 0}, "on_each_pair's_order": {"agree": 2, "disagree": 0, "too_close_to_tell": 1}, "mean_difference": -0.113, "mean_absolute_difference_as_percent_of_the_mean_size": 12.3, "mean_absolute_difference_in_changes_between_members_as_percent_of_their_mean_size": 17.1}, "RPBE against r²SCAN": {"on_each_member's_sign": {"agree": 3, "disagree": 0}, "on_each_pair's_order": {"agree": 3, "disagree": 0}, "mean_difference": 0.03, "mean_absolute_difference_as_percent_of_the_mean_size": 6.1, "mean_absolute_difference_in_changes_between_members_as_percent_of_their_mean_size": 11.1}}}, {"quantity": "activation energy of that mover's dilute flux in the easiest direction less the perfect crystal's, in eV (with the segregation energy counted)", "methods_and_checks": ["r²SCAN forms and saddles in the DFT code, from a learned potential's search, with the other methods as single points on those structures, scaled to their own lattices. They're at 0 K, with one defect in a small periodic cell. Each migration barrier counts from the lowest state in its own cell, so a boundary that binds the mover can have a higher one than the crystal and still carry more. A migration barrier leaves out the cost of forming the defect. Antisites weren't sought beside a guest, while one of the host's own defects stands for any small group that was found with that atom less or more. Too few measurements could be compared to pass or fail our migration barriers in conducting compounds. The mean error of r²SCAN was 1.56 eV for 3 loosely measured activation energies of guests in films of TiN (205% of their size, with all of ours too high). Such measurements disagree widely, and a film may have open gaps between its grains. "], "members": [{"member": "Σ3 (112)[1-10] symmetric tilt boundary", "r²SCAN": -0.66, "PBEsol": -0.63, "RPBE": -0.56}, {"member": "Σ5 (310)[001] symmetric tilt boundary", "r²SCAN": -2.36, "PBEsol": -2.39, "RPBE": -2.11}, {"member": "Σ3 (111)[1-10] symmetric tilt boundary", "r²SCAN": -1.28, "PBEsol": -1.68, "RPBE": -1.32}], "agreement": {"margin": 0.05, "PBEsol against r²SCAN": {"on_each_member's_sign": {"agree": 3, "disagree": 0}, "on_each_pair's_order": {"agree": 3, "disagree": 0}, "mean_difference": -0.133, "mean_absolute_difference_as_percent_of_the_mean_size": 10.7, "mean_absolute_difference_in_changes_between_members_as_percent_of_their_mean_size": 25.3}, "RPBE against r²SCAN": {"on_each_member's_sign": {"agree": 3, "disagree": 0}, "on_each_pair's_order": {"agree": 3, "disagree": 0}, "mean_difference": 0.103, "mean_absolute_difference_as_percent_of_the_mean_size": 9.1, "mean_absolute_difference_in_changes_between_members_as_percent_of_their_mean_size": 17.1}}}]}